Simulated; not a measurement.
{"material": "Fd-3m Ti₂C(111) on Immm LiC(112)", "family": "metals on semiconductors and insulators", "design": {"substrate": "LiC", "film": "Ti2C", "fit": 1}, "method": "One abrupt interface between two stoichiometric slabs in vacuum, at 0 K, with the film strained to the substrate. Indices are on the axes of each space group's standard setting. Each crystal was relaxed beforehand in r²SCAN+rVV10 in VASP. The learned potential PET-MAD ranked its faces and endings, and with D3 chose the arrangement, and but for magnetic metals and some other magnets set the film's thinning and inner displacements and each slab's far face, which DFT holds as they are. r²SCAN+rVV10 in our DFT code (PAW, 480 eV, dipole correction) relaxed up to 6 Å on each side of the interface, and the same atoms of each slab alone, for up to three pairs of endings. The values are those of the pair with the highest work of separation less the cost of its two cuts, which is the potential's less what the bare slabs gain in DFT. Band edges are those of the unstrained bulk crystals in HSE06, plus any spin–orbit shift from r²SCAN in VASP, lined up by the atoms' potentials in each slab's middle, and followed to the interface along any field there.", "check_against_measurements": {"summary": "The barriers were compared with published measurements on 249 pairs, whatever face was measured and with a pair's two barriers related by its measured gap, and were 0.45 eV off for electrons and 0.53 for holes (root mean square), with the largest misses on wide gaps. Their differences between two substrates under one metal beat predicting none, though for electrons only narrowly without the gaps of over 5 eV, but those between two metals on one substrate didn't: they were 0.44 eV off against 0.38, though 70% of those measured at 0.2 eV or more had the right sign. The works were compared with those of 62 pairs, mostly from liquid drops on ceramics or glass and then raised by 28% (the median by which the solid metals' calculated surface energies exceed their liquids' measured surface tensions), and were 0.76 J/m² too high on average, most of all on nitrides, SiC and diamond, and their differences were worse than predicting none (1.04 against 0.54 J/m²). The dipole is unchecked. Where two metals' barriers were calculated to differ by 0.65 eV or more, the measured difference was typically a third of that, so a ranking of metals is the calculation's, and may not hold in real contacts. The 25 electron barriers that were calculated at 0.6 eV or less, with 1.5 eV or more for holes, were 0.5 eV too low on average. About a fifth of the library was added after this comparison: most of its magnets, ordered alloys and semimetals, every crystal of over 24 atoms, and those with Pr, Nd or a noble gas. Eleven electron barriers with those metals, seven of them Cr's, were then 0.77 eV off, or 0.43 without Cr on BN, which was 2.2 eV too low. Three more were stopped unfinished.", "properties": {"electron barrier": {"bar": "missed, with an error in a change of substrate of 0.63 eV, against a bar of 0.40 and 1.31 for predicting no change", "least_change_taken_as_resolved": "0.65 eV"}, "hole barrier": {"bar": "missed, with an error in a change of substrate of 0.80 eV, against a bar of 0.40 and 1.71 for predicting no change", "least_change_taken_as_resolved": "0.8 eV"}}, "failed": {"a barrier's change between two metals on one substrate": "an error of 0.44 eV, against a bar of 0.40 and 0.38 for predicting no change", "work of separation": "an error in a change of 1.04 J/m², against a bar of 0.45 and 0.54 for predicting no change"}}, "known_limit": "Against measurements of liquid metals on crystals with a gap, this method's works of separation did worse than predicting no change. They are those of ideal, clean faces, and can be many times the measured ones, above all on diamond, SiC and nitrides. Our DFT code often warns that a k-mesh, which is shifted off Γ, lacks the crystal's symmetry. For 107 bulk crystals with that warning, the HSE06 gaps were within 0.1 eV of VASP's. Its effect on the slabs is untested.", "warnings": ["Nothing tests how far the two crystals would react in time, or whether this interface could be grown. Other faces, endings or oxygen contents can give very different values."], "caution": "Some of these results are doubtful; see the notes after them.", "substrate": {"formula": "LiC", "space_group": "Immm", "lattice_lengths_A": [3.582, 4.812, 5.329], "face": "(112)", "cells_in_the_ending": 1, "outer_planes_before_relaxing": "Li₂C, C at 0.5 Å, Li₂C at 2.1 Å, C at 2.5 Å", "on_the_relaxed_bare_face": "each element's outermost atom lies at a depth of 0.0 Å for C and 0.1 Å for Li", "hse06_gap_eV": 4.64, "r2scan_rvv10_gap_without_spin_orbit_coupling_eV": 3.68, "spin_orbit_coupling_included": false, "bare_ionisation_energy_eV": 6.95, "bare_electron_affinity_eV": 2.3}, "film": {"formula": "Ti2C", "space_group": "Fd-3m", "lattice_lengths_A": [8.612, 8.612, 8.612], "face": "(111)", "cells_in_the_ending": 1, "outer_planes_before_relaxing": "Ti₄, C₃ at 1.2 Å, Ti₄ at 2.4 Å", "on_the_relaxed_bare_face": "each element's outermost atom lies at a depth of 0.0 Å for Ti and 1.2 Å for C", "note": "The lattice lengths are the unstrained crystal's, and the bare levels the strained film's.", "bare_work_function_eV": 4.77}, "fit": "3 cells of Ti₂C(111) on 4 of LiC(112), with [10-1] along [1-10], in 94.0 Å² and 268 atoms; the film is strained by +0.2% and −2.6% in the plane and +0.6% along its normal", "values": {"electron_barrier_eV": 0.51, "hole_barrier_eV": 4.14, "work_of_separation_J_per_m2": 2.76, "shortest_distance_across_A": 2.09, "interface_dipole_eV": 1.96}, "standard_errors": {}, "definitions": {"electron_barrier_eV": "The substrate's conduction edge less the Fermi level.", "hole_barrier_eV": "The Fermi level less the substrate's valence edge.", "work_of_separation_J_per_m2": "The energy to part the interface into two relaxed slabs, with the film still strained.", "shortest_distance_across_A": "The shortest distance between an atom of the substrate and one of the film.", "interface_dipole_eV": "How far joining raises the film's levels against the substrate's, from where a common vacuum level puts them."}, "search": ["the learned potential PET-MAD, with D3's dispersion, relaxed 32 placings of 2 pairs of endings, and has a work of separation of 3.29 J/m² for this one", "LiC ends, before relaxing and in one cell of its face, in Li₂C, C at 0.5 Å, Li₂C at 2.1 Å, C at 2.5 Å", "Ti₂C ends, before relaxing and in one cell of its face, in Ti₄, C₃ at 1.2 Å, Ti₄ at 2.4 Å"], "other_endings": ["in the same DFT with Ti₂C ending in C, Ti₄ at 1.3 Å, C₃ at 2.5 Å, which ranks 0.45 J/m² behind: electron barrier 0.43 eV, hole barrier 4.21 eV, dipole +2.43 eV and work of separation 2.32 J/m², with a bare work function of 5.16 eV for Ti₂C and C–C nearest across (its joined cell's furthest atom, of C, moved 1.61 Å; less sure, for a rearranged joined cell and the start of a reaction or of mixing)"], "bonding": "shortest distance across 2.09 Å (Ti–C, the film's atom first); contacts within 1.17 times their covalent radii and 0.7 Å of both atoms' shortest: Ti–C 25.5 per nm² at 2.09–2.46 Å, Ti–Li 11.7 per nm² at 2.72–2.87 Å", "structure": {"cell_A": [[1.287, 5.859, 0.0], [-14.761, 5.859, 0.0], [0.0, 0.0, 48.0]], "symbols": "C Li Li C C Li Li C C Li Li C C Li Li C C Li Li C C Li Li C C Li Li C C Li Li C C Li Li C C Li Li C C Li Li C C Li Li C C Li Li C C Li Li C C Li Li C C Li Li C C Li Li C C Li Li C C Li Li C C Li Li C C Li Li C C Li Li C C Li Li C C Li Li C C Li Li C C Li Li C C Li Li C C Li Li C C Li Li C C Li Li C C Li Li C C Li Li C C Li Li C C Li Li C C Li Li C C Li Li C C Li Li C C Li Li C C Li Li C C Li Li C C Ti Ti Ti Ti C C C Ti Ti Ti Ti C Ti Ti Ti Ti C C C Ti Ti Ti Ti C Ti Ti Ti Ti C C C Ti Ti Ti Ti C Ti Ti Ti Ti C C C Ti Ti Ti Ti C Ti Ti Ti Ti C C C Ti Ti Ti Ti C Ti Ti Ti Ti C C C Ti Ti Ti Ti C Ti Ti Ti Ti C C C Ti Ti Ti Ti C Ti Ti Ti Ti C C C Ti Ti Ti Ti C Ti Ti Ti Ti C C C Ti Ti Ti Ti", "substrate_atoms": 160, "positions_from_the_learned_potential_A": [[-6.76, 9.04, 7.35], [-8.66, 8.14, 7.49], [-9.33, 4.93, 7.62], [-7.26, 4.07, 7.71], [-9.14, 6.51, 9.1], [-7.07, 5.47, 9.38], [-6.51, 8.41, 9.47], [-8.44, 7.35, 9.71], [-7.57, 3.98, 11.15], [-8.2, 8.78, 11.36], [-8.91, 5.87, 11.43], [-10.82, 4.84, 11.64], [-8.69, 7.3, 13.09], [-10.6, 6.25, 13.3], [-7.31, 3.34, 13.39], [-7.94, 8.16, 13.6], [-7.09, 4.75, 15.04], [-9.0, 3.71, 15.26], [-8.43, 6.66, 15.34], [-10.35, 5.62, 15.55], [-8.21, 8.07, 17.0], [-10.13, 7.03, 17.21], [-9.56, 9.98, 17.3], [-7.46, 8.94, 17.51], [-10.63, 5.53, 18.95], [-8.53, 4.49, 19.16], [-7.96, 7.44, 19.25], [-9.88, 6.4, 19.46], [-7.75, 8.89, 20.97], [-9.65, 7.86, 21.02], [-10.45, 4.87, 21.18], [-8.3, 3.91, 21.47], [-10.22, 6.22, 22.91], [-8.07, 5.64, 22.6], [-7.52, 8.29, 23.22], [-9.48, 7.18, 23.26], [-7.71, 8.1, 25.86], [-9.59, 8.42, 24.92], [-9.84, 5.33, 24.82], [-8.15, 3.34, 25.81], [-4.04, 3.18, 7.35], [-4.64, 8.14, 7.49], [-5.32, 4.93, 7.62], [-3.25, 4.07, 7.71], [-5.13, 6.51, 9.1], [-3.06, 5.47, 9.38], [-3.79, 2.55, 9.47], [-4.43, 7.35, 9.71], [-3.56, 3.98, 11.15], [-5.48, 2.92, 11.36], [-4.9, 5.87, 11.43], [-6.81, 4.84, 11.64], [-4.67, 7.3, 13.09], [-6.59, 6.25, 13.3], [-3.3, 3.34, 13.39], [-5.21, 2.3, 13.6], [-3.08, 4.75, 15.04], [-4.99, 3.71, 15.26], [-4.42, 6.66, 15.34], [-6.34, 5.62, 15.55], [-5.49, 2.21, 17.0], [-6.12, 7.03, 17.21], [-6.84, 4.12, 17.3], [-4.74, 3.08, 17.51], [-6.61, 5.53, 18.95], [-4.52, 4.49, 19.16], [-3.95, 7.44, 19.25], [-5.86, 6.4, 19.46], [-4.99, 3.03, 20.89], [-5.68, 7.88, 21.04], [-6.29, 4.92, 21.15], [-4.33, 3.86, 21.55], [-6.13, 6.49, 22.84], [-4.15, 5.27, 23.24], [-4.73, 2.15, 22.84], [-5.36, 7.35, 23.32], [-5.05, 4.64, 25.82], [-6.29, 3.06, 24.81], [-6.34, 6.36, 24.96], [-3.69, 4.4, 25.65], [-0.03, 3.18, 7.35], [-1.92, 2.28, 7.49], [-1.31, 4.93, 7.62], [0.77, 4.07, 7.71], [-1.12, 6.51, 9.1], [0.95, 5.47, 9.38], [0.22, 2.55, 9.47], [-1.71, 1.49, 9.71], [0.45, 3.98, 11.15], [-1.46, 2.92, 11.36], [-0.88, 5.87, 11.43], [-2.8, 4.84, 11.64], [-1.95, 1.44, 13.09], [-2.58, 6.25, 13.3], [0.72, 3.34, 13.39], [-1.2, 2.3, 13.6], [0.94, 4.75, 15.04], [-0.98, 3.71, 15.26], [-1.7, 0.8, 15.34], [-2.32, 5.62, 15.55], [-1.48, 2.21, 17.0], [-2.1, 7.03, 17.21], [-2.82, 4.12, 17.3], [-0.73, 3.08, 17.51], [-2.6, 5.53, 18.95], [-0.5, 4.49, 19.16], [-1.23, 1.58, 19.25], [-1.85, 6.4, 19.46], [-1.01, 3.04, 20.95], [-2.91, 2.0, 21.02], [-2.42, 4.88, 21.18], [-0.27, 3.9, 21.47], [-2.16, 6.26, 22.85], [-0.03, 5.57, 22.7], [-0.76, 2.43, 23.2], [-2.71, 1.33, 23.26], [-1.02, 2.33, 26.01], [-2.79, 2.62, 24.89], [-1.95, 5.48, 24.8], [-0.16, 3.41, 25.82], [-10.78, 9.04, 7.35], [-12.67, 8.14, 7.49], [-12.06, 10.79, 7.62], [-9.98, 9.93, 7.71], [-13.15, 6.51, 9.1], [-11.08, 5.47, 9.38], [-10.52, 8.41, 9.47], [-12.46, 7.35, 9.71], [-10.3, 9.83, 11.15], [-12.21, 8.78, 11.36], [-12.92, 5.87, 11.43], [-13.55, 10.7, 11.64], [-12.7, 7.3, 13.09], [-14.61, 6.25, 13.3], [-10.03, 9.2, 13.39], [-11.95, 8.16, 13.6], [-11.1, 4.75, 15.04], [-11.73, 9.57, 15.26], [-12.45, 6.66, 15.34], [-13.07, 11.48, 15.55], [-12.23, 8.07, 17.0], [-14.14, 7.03, 17.21], [-13.57, 9.98, 17.3], [-11.47, 8.94, 17.51], [-13.35, 11.39, 18.95], [-11.25, 10.35, 19.16], [-11.97, 7.44, 19.25], [-13.89, 6.4, 19.46], [-11.73, 8.89, 20.89], [-13.71, 7.88, 21.03], [-13.05, 10.78, 21.14], [-11.08, 9.72, 21.55], [-14.16, 6.48, 22.85], [-12.2, 5.27, 23.21], [-11.49, 8.0, 22.83], [-13.4, 7.37, 23.3], [-11.66, 10.43, 25.84], [-13.05, 8.96, 24.84], [-14.24, 6.34, 24.97], [-10.28, 10.19, 25.91], [-8.0, 3.79, 40.65], [-8.51, 5.33, 39.56], [-7.8, 8.42, 39.58], [-6.4, 3.47, 39.57], [-10.14, 10.29, 39.45], [-6.18, 8.01, 38.32], [-6.82, 5.08, 38.33], [-9.71, 4.11, 38.33], [-8.0, 3.8, 37.14], [-9.61, 8.69, 37.14], [-10.31, 5.67, 37.09], [-7.28, 6.71, 37.11], [-10.13, 10.24, 35.85], [-6.17, 7.89, 34.58], [-6.76, 5.07, 34.6], [-9.79, 4.03, 34.6], [-9.07, 6.94, 34.52], [-9.61, 8.59, 33.37], [-10.25, 5.66, 33.37], [-7.36, 6.64, 33.37], [-10.14, 10.24, 32.22], [-8.54, 5.38, 32.16], [-7.96, 8.21, 32.14], [-10.71, 7.3, 32.14], [-9.08, 6.91, 30.89], [-9.61, 8.47, 29.63], [-10.16, 5.64, 29.6], [-7.44, 6.53, 29.64], [-8.0, 3.67, 29.57], [-8.51, 5.25, 28.33], [-7.9, 8.21, 28.53], [-10.75, 7.2, 28.39], [-8.96, 6.97, 27.25], [-6.2, 7.81, 27.39], [-6.91, 4.67, 26.96], [-9.77, 3.93, 27.16], [-2.22, 5.74, 40.65], [-2.73, 7.29, 39.56], [-3.31, 4.52, 39.58], [-0.62, 5.42, 39.57], [-5.65, 6.38, 39.45], [-1.69, 4.11, 38.32], [-2.33, 1.18, 38.33], [-3.93, 6.06, 38.33], [-2.22, 5.75, 37.14], [-5.12, 4.79, 37.14], [-4.53, 7.63, 37.09], [-2.79, 2.8, 37.11], [-5.64, 6.34, 35.85], [-1.68, 3.99, 34.58], [-2.27, 1.16, 34.6], [-4.01, 5.98, 34.6], [-4.58, 3.04, 34.52], [-5.11, 4.68, 33.37], [-4.47, 7.61, 33.37], [-2.87, 2.73, 33.37], [-5.65, 6.33, 32.22], [-2.76, 7.34, 32.16], [-3.47, 4.3, 32.14], [-6.22, 3.39, 32.14], [-4.58, 3.05, 30.89], [-5.14, 4.62, 29.62], [-4.37, 7.63, 29.64], [-2.93, 2.72, 29.63], [-2.19, 5.63, 29.54], [-2.71, 7.26, 28.39], [-3.43, 4.37, 28.47], [-6.3, 3.33, 28.42], [-4.56, 3.08, 27.29], [-1.81, 4.08, 27.12], [-2.26, 1.13, 27.24], [-3.9, 5.98, 27.2], [-12.49, 7.69, 40.65], [-13.0, 9.24, 39.56], [-13.58, 6.47, 39.58], [-10.89, 7.37, 39.57], [-1.15, 2.47, 39.45], [-11.96, 6.06, 38.32], [-11.31, 8.99, 38.33], [-14.2, 8.01, 38.33], [-12.49, 7.7, 37.14], [-0.63, 0.88, 37.14], [-0.04, 3.72, 37.09], [-11.78, 10.61, 37.11], [-1.15, 2.43, 35.85], [-11.95, 5.94, 34.58], [-11.25, 8.97, 34.6], [-14.28, 7.93, 34.6], [-13.56, 10.85, 34.52], [-0.62, 0.78, 33.37], [0.02, 3.71, 33.37], [-11.85, 10.54, 33.37], [-1.16, 2.43, 32.22], [-13.03, 9.29, 32.16], [-13.74, 6.26, 32.14], [-0.44, 5.34, 32.14], [-13.57, 10.84, 30.88], [-0.61, 0.64, 29.58], [0.07, 3.72, 29.64], [-11.93, 10.48, 29.64], [-12.47, 7.52, 29.59], [-13.02, 9.17, 28.45], [-13.67, 6.21, 28.41], [-0.51, 5.26, 28.34], [-13.54, 10.64, 27.11], [-12.01, 6.0, 27.2], [-11.32, 8.85, 27.3], [-14.2, 7.89, 27.37]], "relaxed_positions_A": [[-6.76, 9.04, 7.35], [-8.66, 8.14, 7.49], [-9.33, 4.93, 7.62], [-7.26, 4.07, 7.71], [-9.14, 6.51, 9.1], [-7.07, 5.47, 9.38], [-6.51, 8.41, 9.47], [-8.44, 7.35, 9.71], [-7.57, 3.98, 11.15], [-8.2, 8.78, 11.36], [-8.91, 5.87, 11.43], [-10.82, 4.84, 11.64], [-8.69, 7.3, 13.09], [-10.6, 6.25, 13.3], [-7.31, 3.34, 13.39], [-7.94, 8.16, 13.6], [-7.09, 4.75, 15.04], [-9.0, 3.71, 15.26], [-8.43, 6.66, 15.34], [-10.35, 5.62, 15.55], [-8.21, 8.07, 17.0], [-10.13, 7.03, 17.21], [-9.56, 9.98, 17.3], [-7.46, 8.94, 17.51], [-10.63, 5.53, 18.95], [-8.53, 4.49, 19.16], [-7.96, 7.44, 19.25], [-9.88, 6.4, 19.46], [-7.72, 8.9, 20.92], [-9.62, 7.82, 21.09], [-10.44, 4.87, 21.23], [-8.3, 3.89, 21.48], [-10.18, 6.22, 22.84], [-8.01, 5.42, 22.96], [-7.5, 8.25, 23.37], [-9.46, 7.16, 23.26], [-7.74, 8.01, 25.9], [-9.53, 8.44, 24.93], [-10.05, 5.57, 24.92], [-8.19, 3.25, 25.77], [-4.04, 3.18, 7.35], [-4.64, 8.14, 7.49], [-5.32, 4.93, 7.62], [-3.25, 4.07, 7.71], [-5.13, 6.51, 9.1], [-3.06, 5.47, 9.38], [-3.79, 2.55, 9.47], [-4.43, 7.35, 9.71], [-3.56, 3.98, 11.15], [-5.48, 2.92, 11.36], [-4.9, 5.87, 11.43], [-6.81, 4.84, 11.64], [-4.67, 7.3, 13.09], [-6.59, 6.25, 13.3], [-3.3, 3.34, 13.39], [-5.21, 2.3, 13.6], [-3.08, 4.75, 15.04], [-4.99, 3.71, 15.26], [-4.42, 6.66, 15.34], [-6.34, 5.62, 15.55], [-5.49, 2.21, 17.0], [-6.12, 7.03, 17.21], [-6.84, 4.12, 17.3], [-4.74, 3.08, 17.51], [-6.61, 5.53, 18.95], [-4.52, 4.49, 19.16], [-3.95, 7.44, 19.25], [-5.86, 6.4, 19.46], [-5.0, 3.02, 20.86], [-5.68, 7.86, 21.09], [-6.33, 4.93, 21.21], [-4.31, 3.85, 21.5], [-6.12, 6.42, 22.84], [-4.13, 5.17, 23.32], [-4.73, 2.16, 22.88], [-5.34, 7.32, 23.26], [-5.08, 4.62, 25.8], [-6.29, 3.04, 24.83], [-6.07, 6.39, 25.03], [-3.71, 4.39, 25.62], [-0.03, 3.18, 7.35], [-1.92, 2.28, 7.49], [-1.31, 4.93, 7.62], [0.77, 4.07, 7.71], [-1.12, 6.51, 9.1], [0.95, 5.47, 9.38], [0.22, 2.55, 9.47], [-1.71, 1.49, 9.71], [0.45, 3.98, 11.15], [-1.46, 2.92, 11.36], [-0.88, 5.87, 11.43], [-2.8, 4.84, 11.64], [-1.95, 1.44, 13.09], [-2.58, 6.25, 13.3], [0.72, 3.34, 13.39], [-1.2, 2.3, 13.6], [0.94, 4.75, 15.04], [-0.98, 3.71, 15.26], [-1.7, 0.8, 15.34], [-2.32, 5.62, 15.55], [-1.48, 2.21, 17.0], [-2.1, 7.03, 17.21], [-2.82, 4.12, 17.3], [-0.73, 3.08, 17.51], [-2.6, 5.53, 18.95], [-0.5, 4.49, 19.16], [-1.23, 1.58, 19.25], [-1.85, 6.4, 19.46], [-0.99, 3.03, 20.91], [-2.87, 1.96, 21.08], [-2.41, 4.88, 21.23], [-0.28, 3.89, 21.48], [-2.12, 6.26, 22.81], [-0.02, 5.39, 22.99], [-0.75, 2.42, 23.39], [-2.72, 1.34, 23.27], [-1.07, 2.27, 26.02], [-2.8, 2.64, 24.91], [-2.1, 5.69, 24.88], [-0.21, 3.33, 25.75], [-10.78, 9.04, 7.35], [-12.67, 8.14, 7.49], [-12.06, 10.79, 7.62], [-9.98, 9.93, 7.71], [-13.15, 6.51, 9.1], [-11.08, 5.47, 9.38], [-10.52, 8.41, 9.47], [-12.46, 7.35, 9.71], [-10.3, 9.83, 11.15], [-12.21, 8.78, 11.36], [-12.92, 5.87, 11.43], [-13.55, 10.7, 11.64], [-12.7, 7.3, 13.09], [-14.61, 6.25, 13.3], [-10.03, 9.2, 13.39], [-11.95, 8.16, 13.6], [-11.1, 4.75, 15.04], [-11.73, 9.57, 15.26], [-12.45, 6.66, 15.34], [-13.07, 11.48, 15.55], [-12.23, 8.07, 17.0], [-14.14, 7.03, 17.21], [-13.57, 9.98, 17.3], [-11.47, 8.94, 17.51], [-13.35, 11.39, 18.95], [-11.25, 10.35, 19.16], [-11.97, 7.44, 19.25], [-13.89, 6.4, 19.46], [-11.73, 8.87, 20.86], [-13.72, 7.86, 21.1], [-13.08, 10.79, 21.22], [-11.06, 9.7, 21.53], [-14.17, 6.4, 22.87], [-12.16, 5.19, 23.31], [-11.49, 8.01, 22.92], [-13.4, 7.32, 23.26], [-11.72, 10.41, 25.84], [-13.09, 8.98, 24.83], [-14.05, 6.33, 25.01], [-10.32, 10.16, 25.8], [-8.01, 3.75, 40.68], [-8.52, 5.3, 39.58], [-7.82, 8.39, 39.6], [-6.41, 3.43, 39.59], [-10.15, 10.25, 39.48], [-6.19, 7.98, 38.34], [-6.84, 5.05, 38.35], [-9.72, 4.07, 38.35], [-8.01, 3.76, 37.16], [-9.62, 8.66, 37.16], [-10.32, 5.64, 37.12], [-7.3, 6.67, 37.13], [-10.15, 10.21, 35.88], [-6.19, 7.86, 34.61], [-6.77, 5.03, 34.63], [-9.8, 3.99, 34.62], [-9.09, 6.91, 34.55], [-9.62, 8.56, 33.4], [-10.26, 5.63, 33.39], [-7.37, 6.61, 33.39], [-10.15, 10.21, 32.24], [-8.56, 5.35, 32.18], [-7.98, 8.18, 32.16], [-10.72, 7.26, 32.17], [-9.09, 6.89, 30.9], [-9.63, 8.45, 29.62], [-10.18, 5.62, 29.61], [-7.45, 6.51, 29.63], [-8.03, 3.65, 29.54], [-8.54, 5.23, 28.3], [-7.91, 8.19, 28.52], [-10.78, 7.17, 28.38], [-9.0, 6.94, 27.26], [-6.2, 7.8, 27.38], [-6.93, 4.65, 26.93], [-9.79, 3.9, 27.12], [-2.23, 5.71, 40.68], [-2.75, 7.25, 39.58], [-3.33, 4.49, 39.6], [-0.63, 5.39, 39.59], [-5.66, 6.35, 39.48], [-1.7, 4.08, 38.34], [-2.34, 1.14, 38.35], [-3.94, 6.03, 38.35], [-2.24, 5.72, 37.16], [-5.13, 4.75, 37.16], [-4.54, 7.59, 37.12], [-2.81, 2.77, 37.13], [-5.66, 6.3, 35.88], [-1.7, 3.95, 34.61], [-2.28, 1.13, 34.63], [-4.03, 5.95, 34.62], [-4.6, 3.01, 34.55], [-5.13, 4.65, 33.4], [-4.48, 7.58, 33.39], [-2.88, 2.7, 33.39], [-5.66, 6.3, 32.24], [-2.78, 7.3, 32.18], [-3.49, 4.27, 32.16], [-6.23, 3.36, 32.17], [-4.59, 3.02, 30.9], [-5.13, 4.59, 29.61], [-4.39, 7.61, 29.64], [-2.95, 2.68, 29.63], [-2.21, 5.6, 29.54], [-2.75, 7.23, 28.41], [-3.43, 4.33, 28.46], [-6.31, 3.32, 28.41], [-4.59, 3.03, 27.26], [-1.84, 4.08, 27.06], [-2.27, 1.11, 27.26], [-3.93, 5.95, 27.2], [-12.5, 7.66, 40.68], [-13.02, 9.21, 39.58], [-13.6, 6.44, 39.6], [-10.9, 7.34, 39.59], [-1.17, 2.44, 39.48], [-11.97, 6.03, 38.34], [-11.33, 8.96, 38.35], [-14.21, 7.98, 38.35], [-12.51, 7.67, 37.16], [-0.64, 0.85, 37.16], [-0.05, 3.69, 37.12], [-11.79, 10.58, 37.13], [-1.17, 2.4, 35.88], [-11.97, 5.91, 34.61], [-11.26, 8.94, 34.63], [-14.3, 7.9, 34.62], [-13.58, 10.82, 34.55], [-0.64, 0.75, 33.4], [0.01, 3.68, 33.39], [-11.86, 10.51, 33.39], [-1.17, 2.39, 32.24], [-13.05, 9.26, 32.18], [-13.76, 6.22, 32.16], [-0.45, 5.31, 32.17], [-13.58, 10.8, 30.9], [-0.63, 0.6, 29.58], [0.06, 3.68, 29.65], [-11.94, 10.45, 29.65], [-12.48, 7.49, 29.57], [-13.03, 9.14, 28.44], [-13.7, 6.19, 28.43], [-0.53, 5.22, 28.35], [-13.53, 10.64, 27.12], [-12.02, 5.96, 27.19], [-11.37, 8.77, 27.2], [-14.16, 7.86, 27.29]], "largest_force_eV_per_A": 0.067}, "notes_on_the_results": {"warnings": ["The joined cell has rearranged, moving an atom of C in LiC by 2.0 Å, and another search could end elsewhere."]}, "run_times": ["structure search with the learned potential PET-MAD and D3 (268 atoms): 941 s on 16 vCPUs (AMD EPYC).", "r²SCAN+rVV10 potentials and edges of a bulk crystal in our DFT code (4 atoms): 5 s on 16 vCPUs (AMD EPYC).", "HSE06 band edges of a bulk crystal in our DFT code (4 atoms): 4 s on 16 vCPUs (AMD EPYC).", "r²SCAN+rVV10 relaxation of a slab in our DFT code, 5 runs (108 to 268 atoms): 107 to 3,100 s each on 16 vCPUs (AMD EPYC).", "r²SCAN+rVV10 single point of a slab in our DFT code, 5 runs (108 to 268 atoms): 51 to 540 s each on 16 vCPUs (AMD EPYC, Intel Xeon)."]}